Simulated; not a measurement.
{"formula": "AuSiAs", "space_group": "C2", "property": "orbital make-up of the electronic states", "method": {"name": "r²SCAN, with Löwdin's projections of the states", "program": "our DFT code", "known_error": "In our tests on 61 crystals, our DFT code and VASP agreed within 0.05 eV on a centre and 1 point on a share nine times in ten, but another choice of orbitals often changes a share by 10 to 60% of itself, and typically moves a centre by 0.1 eV, or by 0.3 for an early metal's d and 0.7 for a metal's p."}, "notes": ["Our DFT code projects the states on free atoms' orbitals, made orthogonal by Löwdin's method, and our own script averages over energy, so counts and shares are approximate.", "A shell's centre is the mean energy of the middle 80% of its filled states, over all its element's atoms, and its marks are the means around their 10% and 90% points. Its count includes its share of the bonds, so a formally empty shell has one too.", "Energies are from the valence-band top, and states are counted down to −12 eV, or −17 for Si 3p, As 4s and As 4p. A shell may have gaps between its marks, so its centre is a mean and needn't be a level. Weight in a distant band can pull a mark far out, and the centre too.", "The shares of the highest filled and the lowest empty state are means over any states that are degenerate with them. Those within 0.3 eV can differ, since a flatter band nearby can outweigh that state.", "The rest of the states lies in shells that aren't named, such as most elements' outer s, or in no orbital, as between the atoms. Most metals' empty p shells aren't projected on, so their neighbours' counts and shares take in part of that weight.", "These states are calculated without spin–orbit coupling, which would split Au 5d."], "caution": "The crystal's structure or ground state is in some doubt; see the notes after the results.", "structure": {"cell": {"a": 7.409, "b": 6.152, "c": 6.238, "beta": 119.1}, "sites": [["Au", "4c", 0.2497, 0, 0.2624], ["Si", "4c", 0.1812, 0.8664, 0.5776], ["As", "4c", 0.1881, 0.618, 0.0882]], "relaxed_in": "r²SCAN", "starting_structure": "a guess, made by putting other elements into another crystal's structure, and relaxing or resizing it with learned potentials"}, "values": {"filled_shells": {"Au 5d": {"electrons_per_atom": 9.5, "centre_eV": -5.01, "lower_mark_eV": -6.6, "upper_mark_eV": -3.5}, "Si 3p": {"electrons_per_atom": 2.8, "centre_eV": -3.55, "lower_mark_eV": -8.4, "upper_mark_eV": -0.9}, "As 4s": {"electrons_per_atom": 1.7, "centre_eV": -11.23, "lower_mark_eV": -13.3, "upper_mark_eV": -4.9}, "As 4p": {"electrons_per_atom": 3.5, "centre_eV": -3.61, "lower_mark_eV": -7.8, "upper_mark_eV": -0.9}}, "shares_within_0.3_eV_of_the_valence_band_top_percent": {"As 4p": 52, "Si 3p": 32, "Au 5d": 3, "As 4s": 2, "the rest": 11}, "shares_within_0.3_eV_of_the_conduction_band_bottom_percent": {"Si 3p": 27, "As 4p": 24, "As 4s": 10, "Au 5d": 10, "the rest": 30}, "shares_of_the_highest_filled_state_percent": {"As 4p": 50, "Si 3p": 35, "Au 5d": 1, "As 4s": 1, "the rest": 12}, "shares_of_the_lowest_empty_state_percent": {"Si 3p": 26, "As 4p": 22, "As 4s": 12, "Au 5d": 8, "the rest": 32}}, "ground_state": {"method": "r²SCAN", "program": "our DFT code", "energy_above_hull_meV_per_atom": 46, "magnetic_order": "none"}, "notes_on_the_results": {"notes": ["The remaining notes are on the crystal's structure and ground state.", "The crystal lies 46 meV per atom above another structure of this formula, one from our own calculations in space group Cc.", "At its size, the gap in r²SCAN is typically 20 to 40% too narrow, by our tests, and can be under half the real one."]}, "run_times": {"this_property": ["Our DFT code, r²SCAN single point with density of states (6 atoms, 294 k-points, 1,690-point k-mesh for the density of states): 29 s on 16 vCPUs (AMD EPYC)."]}}